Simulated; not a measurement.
{"series": "Reactions of Ir(cod)Cp in the gas: abstraction at C–H", "what_changes": "the other molecule", "about": "These values are gathered from the members' own records, and the series may have further members that aren't given here. A pair of members is compared in the methods that have both. The methods disagree on it if two put it in opposite orders, each by more than any stated margin, and it's otherwise too close to tell if one is within that margin. Signs are counted likewise. A percentage is null where the mean size is within the margin. Agreement between methods doesn't show that they're right.", "quantities": [{"quantity": "the reaction's enthalpy at 298 K, in kJ/mol", "methods_and_checks": ["Single points in def2-TZVPD in PySCF, on ωB97X-D3(BJ) structures (or in a few cases ωB97X-V's) that the learned potential OrbMol-v2 proposed, with harmonic thermal terms. Each is one reaction of free molecules in the gas, which was listed by rule, and the pair may react faster in another way. Against measurements on small molecules, ωB97M-V missed three of our five marks. Its reaction enthalpies are off by 7 kJ/mol on average (8%) in 27 cases with no transition metal, which passed, and by 20 (24%) in 14 with one, which missed. Its 16 rates of abstraction are off threefold on average, which passed. Its 12 other rates are off twentyfold, and their changes between like cases by 106%, which missed. The worst are its only two of transition metals: Ti(NMe2)4 with NH3 is ten million times too slow, for no known reason, and Fe(CO)4 with H2, which changes spin, 20,000 times too fast. Its 20 activation energies are off by 7 kJ/mol (42%), which missed. In that order CCSD(T), which lacks that Ti case, is off by 6%, 16%, elevenfold, eightfold and 21%. Four more cases have no calculated rate. Nearly all the rates are of silanes and germanes, and none is of Mo, W, Ru, Rh or Ir, nor of an exchange between centres, a silylation, an addition to an oxo or a transfer of O."], "members": [{"member": "Ir(cod)Cp + CH3 → Ir(cyclo[CH2CH2CHCHCH2CHCHCH])Cp + CH4 (cod is 1,5-cyclooctadiene, C8H12) (Cp is cyclopentadienyl, C5H5)", "ωB97M-V": -54.3, "PW6B95-D3(BJ)": -64.0, "PBE0-D3(BJ)": -58.1, "r²SCAN-D4": -59.5}, {"member": "Ir(cod)Cp + H → Ir(cyclo[CH2CH2CHCHCH2CHCHCH])Cp + H2 (cod is 1,5-cyclooctadiene, C8H12) (Cp is cyclopentadienyl, C5H5)", "ωB97M-V": -46.7, "PW6B95-D3(BJ)": -55.8, "PBE0-D3(BJ)": -47.0, "r²SCAN-D4": -68.3}, {"member": "Ir(cod)Cp + OH → Ir(cyclo[CH2CH2CHCHCH2CHCHCH])Cp + H2O (cod is 1,5-cyclooctadiene, C8H12) (Cp is cyclopentadienyl, C5H5)", "note": "Its own record has doubts.", "ωB97M-V": -105.2, "PW6B95-D3(BJ)": -111.2, "PBE0-D3(BJ)": -109.9, "r²SCAN-D4": -117.9}], "agreement": {"margin": 4.0, "all methods": {"on_each_member's_sign": {"agree": 3, "disagree": 0}, "on_each_pair's_order": {"agree": 2, "disagree": 1}}, "PW6B95-D3(BJ) against ωB97M-V": {"on_each_member's_sign": {"agree": 3, "disagree": 0}, "on_each_pair's_order": {"agree": 3, "disagree": 0}, "mean_difference": -8.27, "mean_absolute_difference_as_percent_of_the_mean_size": 12.0, "mean_absolute_difference_in_changes_between_members_as_percent_of_their_mean_size": 6.3}, "PBE0-D3(BJ) against ωB97M-V": {"on_each_member's_sign": {"agree": 3, "disagree": 0}, "on_each_pair's_order": {"agree": 3, "disagree": 0}, "mean_difference": -2.93, "mean_absolute_difference_as_percent_of_the_mean_size": 4.3, "mean_absolute_difference_in_changes_between_members_as_percent_of_their_mean_size": 7.5}, "r²SCAN-D4 against ωB97M-V": {"on_each_member's_sign": {"agree": 3, "disagree": 0}, "on_each_pair's_order": {"agree": 2, "disagree": 1}, "mean_difference": -13.2, "mean_absolute_difference_as_percent_of_the_mean_size": 19.2, "mean_absolute_difference_in_changes_between_members_as_percent_of_their_mean_size": 28.0}}}, {"quantity": "the enthalpy of the fastest path's highest saddle over the free reactants at 298 K, in kJ/mol", "methods_and_checks": ["Single points in def2-TZVPD in PySCF, on ωB97X-D3(BJ) structures (or in a few cases ωB97X-V's) that the learned potential OrbMol-v2 proposed, with harmonic thermal terms. Each is one reaction of free molecules in the gas, which was listed by rule, and the pair may react faster in another way. Against measurements on small molecules, ωB97M-V missed three of our five marks. Its reaction enthalpies are off by 7 kJ/mol on average (8%) in 27 cases with no transition metal, which passed, and by 20 (24%) in 14 with one, which missed. Its 16 rates of abstraction are off threefold on average, which passed. Its 12 other rates are off twentyfold, and their changes between like cases by 106%, which missed. The worst are its only two of transition metals: Ti(NMe2)4 with NH3 is ten million times too slow, for no known reason, and Fe(CO)4 with H2, which changes spin, 20,000 times too fast. Its 20 activation energies are off by 7 kJ/mol (42%), which missed. In that order CCSD(T), which lacks that Ti case, is off by 6%, 16%, elevenfold, eightfold and 21%. Four more cases have no calculated rate. Nearly all the rates are of silanes and germanes, and none is of Mo, W, Ru, Rh or Ir, nor of an exchange between centres, a silylation, an addition to an oxo or a transfer of O."], "members": [{"member": "Ir(cod)Cp + CH3 → Ir(cyclo[CH2CH2CHCHCH2CHCHCH])Cp + CH4 (cod is 1,5-cyclooctadiene, C8H12) (Cp is cyclopentadienyl, C5H5)", "ωB97M-V": 36.5, "PW6B95-D3(BJ)": 24.4, "PBE0-D3(BJ)": 19.9, "r²SCAN-D4": 17.9}, {"member": "Ir(cod)Cp + H → Ir(cyclo[CH2CH2CHCHCH2CHCHCH])Cp + H2 (cod is 1,5-cyclooctadiene, C8H12) (Cp is cyclopentadienyl, C5H5)", "ωB97M-V": 15.9, "PW6B95-D3(BJ)": 4.6, "PBE0-D3(BJ)": 0.9, "r²SCAN-D4": -16.8}, {"member": "Ir(cod)Cp + OH → Ir(cyclo[CH2CH2CHCHCH2CHCHCH])Cp + H2O (cod is 1,5-cyclooctadiene, C8H12) (Cp is cyclopentadienyl, C5H5)", "note": "Its own record has doubts.", "ωB97M-V": -19.7, "PW6B95-D3(BJ)": -28.9, "PBE0-D3(BJ)": -32.9, "r²SCAN-D4": -46.1}], "agreement": {"margin": 4.0, "all methods": {"on_each_member's_sign": {"agree": 2, "disagree": 1}, "on_each_pair's_order": {"agree": 3, "disagree": 0}}, "PW6B95-D3(BJ) against ωB97M-V": {"on_each_member's_sign": {"agree": 3, "disagree": 0}, "on_each_pair's_order": {"agree": 3, "disagree": 0}, "mean_difference": -10.9, "mean_absolute_difference_as_percent_of_the_mean_size": 45.2, "mean_absolute_difference_in_changes_between_members_as_percent_of_their_mean_size": 5.2}, "PBE0-D3(BJ) against ωB97M-V": {"on_each_member's_sign": {"agree": 2, "disagree": 0, "too_close_to_tell": 1}, "on_each_pair's_order": {"agree": 3, "disagree": 0}, "mean_difference": -14.9, "mean_absolute_difference_as_percent_of_the_mean_size": 62.1, "mean_absolute_difference_in_changes_between_members_as_percent_of_their_mean_size": 6.0}, "r²SCAN-D4 against ωB97M-V": {"on_each_member's_sign": {"agree": 2, "disagree": 1}, "on_each_pair's_order": {"agree": 3, "disagree": 0}, "mean_difference": -25.9, "mean_absolute_difference_as_percent_of_the_mean_size": 107.8, "mean_absolute_difference_in_changes_between_members_as_percent_of_their_mean_size": 25.1}}}]}